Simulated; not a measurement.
{"formula": "Y3Ir2Sn3", "space_group": "Cmcm", "property": "Bader charges", "method": {"name": "r²SCAN, with Bader's analysis of the density", "program": "our DFT code", "known_error": "In our tests on over 100 crystals, our DFT code's and VASP's mean charges of an element differed by 0.01 e in the median, and by about 0.3 e at most, in perchlorates, where our DFT code's match a calculation with all the electrons."}, "notes": ["Sites are numbered by element in the order of the structure's list, and are given only where an element's atoms differ by 0.05 e or more.", "A Bader charge is not an oxidation state: in a salt it's usually smaller, and in an alloy it also counts how the atoms share the space.", "Our own script averages the atoms' charges, and gives any maximum of the density on a bond between two like atoms of a non-metal or metalloid to those atoms.", "Electrons between the atoms, as in an electride, count as an atom's unless the density has a maximum there.", "The values leave out spin–orbit coupling."], "structure": {"cell": {"a": 4.539, "b": 10.795, "c": 15.069}, "sites": [["Y", "4c", 0, 0.1528, 0.25], ["Y", "8f", 0, 0.4256, 0.1109], ["Ir", "8f", 0, 0.2978, 0.6091], ["Sn", "4c", 0, 0.8566, 0.25], ["Sn", "8f", 0, 0.1348, 0.0339]], "relaxed_in": "r²SCAN", "starting_structure": "a guess, made by putting other elements into a known structure and scaling its cell"}, "values": {"mean_charges_e": {"Y": 1.69, "Ir": -1.86, "Sn": -0.46}, "charges_of_unlike_sites_e": {"Sn1": -1.12, "Sn2": -0.12}, "mean_basin_volumes_Å3": {"Y": 16.3, "Ir": 28.5, "Sn": 26.2}}, "ground_state": {"method": "r²SCAN", "program": "our DFT code", "energy_above_hull_meV_per_atom": 12, "magnetic_order": "none"}, "run_times": {"this_property": ["Our DFT code, r²SCAN single point with Bader charges (16 atoms, 288 k-points): 33 s on 16 vCPUs (Intel Xeon)."]}}